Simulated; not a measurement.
{"series": "Thermal ALD from Ru(cymene)(chd) and H2O", "what_changes": "the film or its face", "about": "These values are gathered from the members' own records, and the series may have further members that aren't given here. A pair of members is compared in the methods that have both. The methods disagree on it if two put it in opposite orders, each by more than any stated margin, and it's otherwise too close to tell if one is within that margin. Signs are counted likewise. A percentage is null where the mean size is within the margin. Agreement between methods doesn't show that they're right.", "quantities": [{"quantity": "the lowest temperature at which the film grows, limited or not, in K", "methods_and_checks": ["Our own mean-field simulations of thermal ALD on one face of the film, every 25 °C from 50 to 650 °C, with rate constants from plane-wave DFT: rev-vdW-DF2's structures and vibrations, and each functional's single points. Doses are 10 Pa of the precursor for 2 s and 100 Pa of each co-reactant for 10 s. optB88-vdW is close kin to rev-vdW-DF2, and RPBE has no dispersion, which can give a molecule a false barrier to landing. The model has only the film's own surface and buries free carbon only where a quantity says so, so it can miss the decomposition that ends a real window. It assumes that by-products never return, so that an uphill cycle can run, that a dose of Si or B limits itself, and that just one layer of a compound film can react in a cycle, and mixes freely. It also assumes that H and a co-reactant's own species don't crowd the precursor's, though in DFT's layers they do. Many windows rest on that, so a note gives rev-vdW-DF2's value with shared crowding where it differs. Each cycle has its own list of steps, whose choice can change a carbon-bearing precursor's growth hundreds of times, and decide whether there is any. A full layer can jam, since a step's products need their whole size in it, which can give a false lack of growth. Growth can be very sensitive to those sizes: making one residue 7% smaller cut one cycle's a hundredfold, and giving fragments that differ only in H their own sizes, in place of one, moved some onsets by over 200 K, in several functionals alike. Growth counts as the film's where it's near its composition, the precursor doesn't go on depositing with its residues, and no one foreign solid stays favoured, with over one atom a nm² of its foreign elements on the face, through all the doses (in unlimited growth, the precursor's) of the last cycle, or of most of the last ones where they swing. One usually is after some dose, so a real film may be impure. Growth doesn't count as self-limited where a longer dose of the precursor, or of a co-reactant with Al or Zn, was found to raise the deposit steeply, to several layers. All four functionals put every checked deposition from a halide, a carbonyl or RuO4 too far uphill, by about half of its enthalpy's mean size, so a lack of growth, or etching, may be false even where they agree. This model missed our pass mark against published processes (70% of each outcome right, and temperatures within 50 K, better than guessing their median and 75% in order). So did an earlier version, whose cases guided its changes. It ran at its own doses, on flat faces, and is fitted to no case, but wasn't built blind to any. Growth counted, self-limited or not, at any temperature that the paper tried, unless one foreign solid stayed favoured. The figures are rev-vdW-DF2's. Its new cases are too few for a pass. Of 6 processes that grew the metal, it grew it in 3, but all of those are just old cases with one more dose. In 6 that grew an oxide or a nitride, it grew no metal, but nothing else either. For 7 precursors, its temperatures of decomposition were a mean 219 K from the published ones (42% of the absolute temperature; +162 K with its sign), or 120 K (23%; +40 K) if their carbon can become graphite, against 85 K for guessing their median. Many of the published ones are only upper bounds, and one is disputed. On the old cases, which are no test of the changes, it grew the metal in 19 of the 24 that did (RPBE in 4, and rev-vdW-DF2 in 2 if every adsorbate crowds every other), and wrongly in 3 of the 11 that didn't. It was off by 78 K (16%; +58 K) in 18 lowest reported temperatures of growth, against 47 K for guessing, and by 267 K (50%; +255 K) in 8 of decomposition, or 126 K (24%; +37 K) with graphite, against 86 K. Temperatures outside 50 to 650 °C count as those ends, and without graphite 9 of the 15 precursors didn't decompose below 650 °C. Most of the processes that grew the metal burn the ligands of Ru, Rh or Ir, and none confirms the model's growth from a chloride, or of a silicide or an aluminide. The model also missed our pass mark on published processes for Co, Cu, Ni, Pt, W and four nitrides, with no silicide or aluminide among them. They were listed beforehand, but the model was then changed after runs on closely related cycles, and a few weren't calculated. In rev-vdW-DF2 it grew the metal in 13 of 15 that did (7 if every adsorbate crowds every other, and 4 in RPBE), though two of those were only a Cu precursor's own decomposition. The count stayed at 13 until more of nitrogen's steps were added, which made it 14, but that came after these results had been seen, so the gain is no test. It grew the metal in just 2 of 12 more that had been set aside as poorer tests. It grew a conducting nitride in 2 of 10 that did, and only from 450 °C. Of 28 that gave an oxide, another nitride or nothing, it wrongly grew the conductor in 11 (4 with that crowding), and nothing in 14. With O₂ or O₃ as the only co-reactant, all 12 processes of Co, Cu, Ni and W really gave oxides, but it gave the metal in 7. It was off by a mean 122 K (23% of the absolute temperature; +89 K with its sign) in 11 lowest reported temperatures of growth, most of all on the nitrides, against 79 K for guessing their median. In 11 temperatures of decomposition, many only bounds and none on Cu or Ni, it was off by 264 K (51%; +264 K), or 135 K (26%; +84 K) with graphite, against 66 K. Those figures count as 650 °C the 2 that didn't grow below that, and the 7 that didn't decompose (1 with graphite)."], "members": [{"member": "Ru(0001)", "note": "None up to 923 K in RPBE. With shared crowding, none. The cycles already deposit from 548 K in rev-vdW-DF2 (solid C), 598 K in r²SCAN+rVV10 (solid C) and 573 K in optB88-vdW (solid C), and only the favouring of that solid keeps this from counting. How much of it would form wasn't calculated. At 375 °C rev-vdW-DF2 favours solid C after Ru(cymene)(chd), by 0.66 eV an atom; and RuO2 after H2O, by 0.20 eV an atom. The model keeps such atoms on top, for another dose to remove, so a real film may be less pure, or that solid. The precursor's carbon has no sink in the model's main runs, so any that stays shuts the face, and limits the growth by assumption. A lack of deposition by the precursor alone, or a window's upper end, is therefore no sign that it's stable. In the other limit, if its carbon can also become graphite with no barrier, which may be too easy, the precursor alone first goes on depositing at 250 °C in rev-vdW-DF2. Only bare C atoms and chains become graphite, so any other fragments can jam the face, and delay that by over 100 K.", "rev-vdW-DF2": 598.0, "r²SCAN+rVV10": 623.0, "optB88-vdW": 623.0}, {"member": "Ru(10-11)", "note": "None up to 923 K in RPBE. With shared crowding, none. At 350 °C rev-vdW-DF2 favours solid C after Ru(cymene)(chd), by 0.46 eV an atom; and RuO2 after H2O, by 0.14 eV an atom. The model keeps such atoms on top, for another dose to remove, so a real film may be less pure, or that solid. The precursor's carbon has no sink in the model's main runs, so any that stays shuts the face, and limits the growth by assumption. A lack of deposition by the precursor alone, or a window's upper end, is therefore no sign that it's stable. In the other limit, if its carbon can also become graphite with no barrier, which may be too easy, the precursor alone first goes on depositing at 300 °C in rev-vdW-DF2. Only bare C atoms and chains become graphite, so any other fragments can jam the face, and delay that by over 100 K.", "rev-vdW-DF2": 548.0, "r²SCAN+rVV10": 573.0, "optB88-vdW": 523.0}, {"member": "Ru(10-15)", "note": "With shared crowding, none. At 275 °C rev-vdW-DF2 favours solid RuO2 after H2O, by 0.12 eV an atom. The model keeps such atoms on top, for another dose to remove, so a real film may be less pure, or that solid. In the model all sites are alike, and each fragment and top has the best place that was found, so on this face every site can act as the step's edge, and the terraces have no paths of their own. As the precursor lands, a ligand already lets go of much of its hold on the metal, so its binding includes that, and its first barriers aren't those of the whole molecule. Whether a search finds such a form is partly chance, and can make similar precursors' binding differ by over 2 eV. The precursor's carbon has no sink in the model's main runs, so any that stays shuts the face, and limits the growth by assumption. A lack of deposition by the precursor alone, or a window's upper end, is therefore no sign that it's stable. In the other limit, if its carbon can also become graphite with no barrier, which may be too easy, the precursor alone first goes on depositing at 225 °C in rev-vdW-DF2. Only bare C atoms and chains become graphite, so any other fragments can jam the face, and delay that by over 100 K. At 200 °C in r²SCAN+rVV10; 150 °C in optB88-vdW, where no growth is given, Ru starts to deposit within 200 more cycles, though perhaps not as the pure film. A functional was run so long at one temperature at most, so growth may start late at others too.", "rev-vdW-DF2": 423.0, "r²SCAN+rVV10": 498.0, "optB88-vdW": 448.0, "RPBE": 398.0}], "agreement": {"margin": 25.0, "all methods but RPBE": {"on_each_member's_sign": {"agree": 3, "disagree": 0}, "on_each_pair's_order": {"agree": 3, "disagree": 0}}, "all methods": {"on_each_member's_sign": {"agree": 3, "disagree": 0}, "on_each_pair's_order": {"agree": 3, "disagree": 0}}, "r²SCAN+rVV10 against rev-vdW-DF2": {"on_each_member's_sign": {"agree": 3, "disagree": 0}, "on_each_pair's_order": {"agree": 3, "disagree": 0}, "mean_difference": 41.7, "mean_absolute_difference_as_percent_of_the_mean_size": 8.0, "mean_absolute_difference_in_changes_between_members_as_percent_of_their_mean_size": 28.6}, "optB88-vdW against rev-vdW-DF2": {"on_each_member's_sign": {"agree": 3, "disagree": 0}, "on_each_pair's_order": {"agree": 3, "disagree": 0}, "mean_difference": 8.33, "mean_absolute_difference_as_percent_of_the_mean_size": 4.8, "mean_absolute_difference_in_changes_between_members_as_percent_of_their_mean_size": 28.6}}}, {"quantity": "the lowest temperature at which one dose of the precursor by itself leaves a C atom a nm² in broken ligands, in K", "methods_and_checks": ["Our own mean-field simulations of thermal ALD on one face of the film, every 25 °C from 50 to 650 °C, with rate constants from plane-wave DFT: rev-vdW-DF2's structures and vibrations, and each functional's single points. Doses are 10 Pa of the precursor for 2 s and 100 Pa of each co-reactant for 10 s. optB88-vdW is close kin to rev-vdW-DF2, and RPBE has no dispersion, which can give a molecule a false barrier to landing. The model has only the film's own surface and buries free carbon only where a quantity says so, so it can miss the decomposition that ends a real window. It assumes that by-products never return, so that an uphill cycle can run, that a dose of Si or B limits itself, and that just one layer of a compound film can react in a cycle, and mixes freely. It also assumes that H and a co-reactant's own species don't crowd the precursor's, though in DFT's layers they do. Many windows rest on that, so a note gives rev-vdW-DF2's value with shared crowding where it differs. Each cycle has its own list of steps, whose choice can change a carbon-bearing precursor's growth hundreds of times, and decide whether there is any. A full layer can jam, since a step's products need their whole size in it, which can give a false lack of growth. Growth can be very sensitive to those sizes: making one residue 7% smaller cut one cycle's a hundredfold, and giving fragments that differ only in H their own sizes, in place of one, moved some onsets by over 200 K, in several functionals alike. Growth counts as the film's where it's near its composition, the precursor doesn't go on depositing with its residues, and no one foreign solid stays favoured, with over one atom a nm² of its foreign elements on the face, through all the doses (in unlimited growth, the precursor's) of the last cycle, or of most of the last ones where they swing. One usually is after some dose, so a real film may be impure. Growth doesn't count as self-limited where a longer dose of the precursor, or of a co-reactant with Al or Zn, was found to raise the deposit steeply, to several layers. All four functionals put every checked deposition from a halide, a carbonyl or RuO4 too far uphill, by about half of its enthalpy's mean size, so a lack of growth, or etching, may be false even where they agree. This model missed our pass mark against published processes (70% of each outcome right, and temperatures within 50 K, better than guessing their median and 75% in order). So did an earlier version, whose cases guided its changes. It ran at its own doses, on flat faces, and is fitted to no case, but wasn't built blind to any. Growth counted, self-limited or not, at any temperature that the paper tried, unless one foreign solid stayed favoured. The figures are rev-vdW-DF2's. Its new cases are too few for a pass. Of 6 processes that grew the metal, it grew it in 3, but all of those are just old cases with one more dose. In 6 that grew an oxide or a nitride, it grew no metal, but nothing else either. For 7 precursors, its temperatures of decomposition were a mean 219 K from the published ones (42% of the absolute temperature; +162 K with its sign), or 120 K (23%; +40 K) if their carbon can become graphite, against 85 K for guessing their median. Many of the published ones are only upper bounds, and one is disputed. On the old cases, which are no test of the changes, it grew the metal in 19 of the 24 that did (RPBE in 4, and rev-vdW-DF2 in 2 if every adsorbate crowds every other), and wrongly in 3 of the 11 that didn't. It was off by 78 K (16%; +58 K) in 18 lowest reported temperatures of growth, against 47 K for guessing, and by 267 K (50%; +255 K) in 8 of decomposition, or 126 K (24%; +37 K) with graphite, against 86 K. Temperatures outside 50 to 650 °C count as those ends, and without graphite 9 of the 15 precursors didn't decompose below 650 °C. Most of the processes that grew the metal burn the ligands of Ru, Rh or Ir, and none confirms the model's growth from a chloride, or of a silicide or an aluminide. The model also missed our pass mark on published processes for Co, Cu, Ni, Pt, W and four nitrides, with no silicide or aluminide among them. They were listed beforehand, but the model was then changed after runs on closely related cycles, and a few weren't calculated. In rev-vdW-DF2 it grew the metal in 13 of 15 that did (7 if every adsorbate crowds every other, and 4 in RPBE), though two of those were only a Cu precursor's own decomposition. The count stayed at 13 until more of nitrogen's steps were added, which made it 14, but that came after these results had been seen, so the gain is no test. It grew the metal in just 2 of 12 more that had been set aside as poorer tests. It grew a conducting nitride in 2 of 10 that did, and only from 450 °C. Of 28 that gave an oxide, another nitride or nothing, it wrongly grew the conductor in 11 (4 with that crowding), and nothing in 14. With O₂ or O₃ as the only co-reactant, all 12 processes of Co, Cu, Ni and W really gave oxides, but it gave the metal in 7. It was off by a mean 122 K (23% of the absolute temperature; +89 K with its sign) in 11 lowest reported temperatures of growth, most of all on the nitrides, against 79 K for guessing their median. In 11 temperatures of decomposition, many only bounds and none on Cu or Ni, it was off by 264 K (51%; +264 K), or 135 K (26%; +84 K) with graphite, against 66 K. Those figures count as 650 °C the 2 that didn't grow below that, and the 7 that didn't decompose (1 with graphite)."], "members": [{"member": "Ru(0001)", "note": "None up to 923 K in RPBE. Perhaps lower in rev-vdW-DF2, r²SCAN+rVV10 and optB88-vdW. The precursor's carbon has no sink in the model's main runs, so any that stays shuts the face, and limits the growth by assumption. A lack of deposition by the precursor alone, or a window's upper end, is therefore no sign that it's stable. In the other limit, if its carbon can also become graphite with no barrier, which may be too easy, the precursor alone first goes on depositing at 250 °C in rev-vdW-DF2. Only bare C atoms and chains become graphite, so any other fragments can jam the face, and delay that by over 100 K.", "rev-vdW-DF2": 323.0, "r²SCAN+rVV10": 323.0, "optB88-vdW": 323.0}, {"member": "Ru(10-11)", "note": "None up to 923 K in RPBE. Perhaps lower in rev-vdW-DF2, r²SCAN+rVV10 and optB88-vdW. The precursor's carbon has no sink in the model's main runs, so any that stays shuts the face, and limits the growth by assumption. A lack of deposition by the precursor alone, or a window's upper end, is therefore no sign that it's stable. In the other limit, if its carbon can also become graphite with no barrier, which may be too easy, the precursor alone first goes on depositing at 300 °C in rev-vdW-DF2. Only bare C atoms and chains become graphite, so any other fragments can jam the face, and delay that by over 100 K.", "rev-vdW-DF2": 323.0, "r²SCAN+rVV10": 323.0, "optB88-vdW": 323.0}, {"member": "Ru(10-15)", "note": "Perhaps lower in rev-vdW-DF2, r²SCAN+rVV10, optB88-vdW and RPBE. In the model all sites are alike, and each fragment and top has the best place that was found, so on this face every site can act as the step's edge, and the terraces have no paths of their own. As the precursor lands, a ligand already lets go of much of its hold on the metal, so its binding includes that, and its first barriers aren't those of the whole molecule. Whether a search finds such a form is partly chance, and can make similar precursors' binding differ by over 2 eV. The precursor's carbon has no sink in the model's main runs, so any that stays shuts the face, and limits the growth by assumption. A lack of deposition by the precursor alone, or a window's upper end, is therefore no sign that it's stable. In the other limit, if its carbon can also become graphite with no barrier, which may be too easy, the precursor alone first goes on depositing at 225 °C in rev-vdW-DF2. Only bare C atoms and chains become graphite, so any other fragments can jam the face, and delay that by over 100 K.", "rev-vdW-DF2": 323.0, "r²SCAN+rVV10": 323.0, "optB88-vdW": 323.0, "RPBE": 323.0}], "agreement": {"margin": 25.0, "all methods but RPBE": {"on_each_member's_sign": {"agree": 3, "disagree": 0}, "on_each_pair's_order": {"agree": 0, "disagree": 0, "too_close_to_tell": 3}}, "all methods": {"on_each_member's_sign": {"agree": 3, "disagree": 0}, "on_each_pair's_order": {"agree": 0, "disagree": 0, "too_close_to_tell": 3}}, "r²SCAN+rVV10 against rev-vdW-DF2": {"on_each_member's_sign": {"agree": 3, "disagree": 0}, "on_each_pair's_order": {"agree": 0, "disagree": 0, "too_close_to_tell": 3}, "mean_difference": 0.0, "mean_absolute_difference_as_percent_of_the_mean_size": 0.0, "mean_absolute_difference_in_changes_between_members_as_percent_of_their_mean_size": null}, "optB88-vdW against rev-vdW-DF2": {"on_each_member's_sign": {"agree": 3, "disagree": 0}, "on_each_pair's_order": {"agree": 0, "disagree": 0, "too_close_to_tell": 3}, "mean_difference": 0.0, "mean_absolute_difference_as_percent_of_the_mean_size": 0.0, "mean_absolute_difference_in_changes_between_members_as_percent_of_their_mean_size": null}}}, {"quantity": "the lowest temperature at which the precursor by itself goes on depositing if its carbon can also become graphite with no barrier, in K", "methods_and_checks": ["Our own mean-field simulations of thermal ALD on one face of the film, every 25 °C from 50 to 650 °C, with rate constants from plane-wave DFT: rev-vdW-DF2's structures and vibrations, and each functional's single points. Doses are 10 Pa of the precursor for 2 s and 100 Pa of each co-reactant for 10 s. optB88-vdW is close kin to rev-vdW-DF2, and RPBE has no dispersion, which can give a molecule a false barrier to landing. The model has only the film's own surface and buries free carbon only where a quantity says so, so it can miss the decomposition that ends a real window. It assumes that by-products never return, so that an uphill cycle can run, that a dose of Si or B limits itself, and that just one layer of a compound film can react in a cycle, and mixes freely. It also assumes that H and a co-reactant's own species don't crowd the precursor's, though in DFT's layers they do. Many windows rest on that, so a note gives rev-vdW-DF2's value with shared crowding where it differs. Each cycle has its own list of steps, whose choice can change a carbon-bearing precursor's growth hundreds of times, and decide whether there is any. A full layer can jam, since a step's products need their whole size in it, which can give a false lack of growth. Growth can be very sensitive to those sizes: making one residue 7% smaller cut one cycle's a hundredfold, and giving fragments that differ only in H their own sizes, in place of one, moved some onsets by over 200 K, in several functionals alike. Growth counts as the film's where it's near its composition, the precursor doesn't go on depositing with its residues, and no one foreign solid stays favoured, with over one atom a nm² of its foreign elements on the face, through all the doses (in unlimited growth, the precursor's) of the last cycle, or of most of the last ones where they swing. One usually is after some dose, so a real film may be impure. Growth doesn't count as self-limited where a longer dose of the precursor, or of a co-reactant with Al or Zn, was found to raise the deposit steeply, to several layers. All four functionals put every checked deposition from a halide, a carbonyl or RuO4 too far uphill, by about half of its enthalpy's mean size, so a lack of growth, or etching, may be false even where they agree. This model missed our pass mark against published processes (70% of each outcome right, and temperatures within 50 K, better than guessing their median and 75% in order). So did an earlier version, whose cases guided its changes. It ran at its own doses, on flat faces, and is fitted to no case, but wasn't built blind to any. Growth counted, self-limited or not, at any temperature that the paper tried, unless one foreign solid stayed favoured. The figures are rev-vdW-DF2's. Its new cases are too few for a pass. Of 6 processes that grew the metal, it grew it in 3, but all of those are just old cases with one more dose. In 6 that grew an oxide or a nitride, it grew no metal, but nothing else either. For 7 precursors, its temperatures of decomposition were a mean 219 K from the published ones (42% of the absolute temperature; +162 K with its sign), or 120 K (23%; +40 K) if their carbon can become graphite, against 85 K for guessing their median. Many of the published ones are only upper bounds, and one is disputed. On the old cases, which are no test of the changes, it grew the metal in 19 of the 24 that did (RPBE in 4, and rev-vdW-DF2 in 2 if every adsorbate crowds every other), and wrongly in 3 of the 11 that didn't. It was off by 78 K (16%; +58 K) in 18 lowest reported temperatures of growth, against 47 K for guessing, and by 267 K (50%; +255 K) in 8 of decomposition, or 126 K (24%; +37 K) with graphite, against 86 K. Temperatures outside 50 to 650 °C count as those ends, and without graphite 9 of the 15 precursors didn't decompose below 650 °C. Most of the processes that grew the metal burn the ligands of Ru, Rh or Ir, and none confirms the model's growth from a chloride, or of a silicide or an aluminide. The model also missed our pass mark on published processes for Co, Cu, Ni, Pt, W and four nitrides, with no silicide or aluminide among them. They were listed beforehand, but the model was then changed after runs on closely related cycles, and a few weren't calculated. In rev-vdW-DF2 it grew the metal in 13 of 15 that did (7 if every adsorbate crowds every other, and 4 in RPBE), though two of those were only a Cu precursor's own decomposition. The count stayed at 13 until more of nitrogen's steps were added, which made it 14, but that came after these results had been seen, so the gain is no test. It grew the metal in just 2 of 12 more that had been set aside as poorer tests. It grew a conducting nitride in 2 of 10 that did, and only from 450 °C. Of 28 that gave an oxide, another nitride or nothing, it wrongly grew the conductor in 11 (4 with that crowding), and nothing in 14. With O₂ or O₃ as the only co-reactant, all 12 processes of Co, Cu, Ni and W really gave oxides, but it gave the metal in 7. It was off by a mean 122 K (23% of the absolute temperature; +89 K with its sign) in 11 lowest reported temperatures of growth, most of all on the nitrides, against 79 K for guessing their median. In 11 temperatures of decomposition, many only bounds and none on Cu or Ni, it was off by 264 K (51%; +264 K), or 135 K (26%; +84 K) with graphite, against 66 K. Those figures count as 650 °C the 2 that didn't grow below that, and the 7 that didn't decompose (1 with graphite)."], "members": [{"member": "Ru(0001)", "note": "No temperature can be given in RPBE. The precursor's carbon has no sink in the model's main runs, so any that stays shuts the face, and limits the growth by assumption. A lack of deposition by the precursor alone, or a window's upper end, is therefore no sign that it's stable. In the other limit, if its carbon can also become graphite with no barrier, which may be too easy, the precursor alone first goes on depositing at 250 °C in rev-vdW-DF2. Only bare C atoms and chains become graphite, so any other fragments can jam the face, and delay that by over 100 K.", "rev-vdW-DF2": 523.0, "r²SCAN+rVV10": 573.0, "optB88-vdW": 498.0}, {"member": "Ru(10-11)", "note": "No temperature can be given in RPBE. The precursor's carbon has no sink in the model's main runs, so any that stays shuts the face, and limits the growth by assumption. A lack of deposition by the precursor alone, or a window's upper end, is therefore no sign that it's stable. In the other limit, if its carbon can also become graphite with no barrier, which may be too easy, the precursor alone first goes on depositing at 300 °C in rev-vdW-DF2. Only bare C atoms and chains become graphite, so any other fragments can jam the face, and delay that by over 100 K.", "rev-vdW-DF2": 573.0, "r²SCAN+rVV10": 623.0, "optB88-vdW": 573.0}, {"member": "Ru(10-15)", "note": "With shared crowding, 423 K. In the model all sites are alike, and each fragment and top has the best place that was found, so on this face every site can act as the step's edge, and the terraces have no paths of their own. As the precursor lands, a ligand already lets go of much of its hold on the metal, so its binding includes that, and its first barriers aren't those of the whole molecule. Whether a search finds such a form is partly chance, and can make similar precursors' binding differ by over 2 eV. The precursor's carbon has no sink in the model's main runs, so any that stays shuts the face, and limits the growth by assumption. A lack of deposition by the precursor alone, or a window's upper end, is therefore no sign that it's stable. In the other limit, if its carbon can also become graphite with no barrier, which may be too easy, the precursor alone first goes on depositing at 225 °C in rev-vdW-DF2. Only bare C atoms and chains become graphite, so any other fragments can jam the face, and delay that by over 100 K.", "rev-vdW-DF2": 498.0, "r²SCAN+rVV10": 548.0, "optB88-vdW": 448.0, "RPBE": 398.0}], "agreement": {"margin": 25.0, "all methods but RPBE": {"on_each_member's_sign": {"agree": 3, "disagree": 0}, "on_each_pair's_order": {"agree": 2, "disagree": 0, "too_close_to_tell": 1}}, "all methods": {"on_each_member's_sign": {"agree": 3, "disagree": 0}, "on_each_pair's_order": {"agree": 2, "disagree": 0, "too_close_to_tell": 1}}, "r²SCAN+rVV10 against rev-vdW-DF2": {"on_each_member's_sign": {"agree": 3, "disagree": 0}, "on_each_pair's_order": {"agree": 2, "disagree": 0, "too_close_to_tell": 1}, "mean_difference": 50.0, "mean_absolute_difference_as_percent_of_the_mean_size": 9.4, "mean_absolute_difference_in_changes_between_members_as_percent_of_their_mean_size": 0.0}, "optB88-vdW against rev-vdW-DF2": {"on_each_member's_sign": {"agree": 3, "disagree": 0}, "on_each_pair's_order": {"agree": 2, "disagree": 0, "too_close_to_tell": 1}, "mean_difference": -25.0, "mean_absolute_difference_as_percent_of_the_mean_size": 4.7, "mean_absolute_difference_in_changes_between_members_as_percent_of_their_mean_size": 66.7}}}, {"quantity": "the width of the film's window of self-limited growth up to 400 °C, in K (25 for each temperature in it)", "methods_and_checks": ["Our own mean-field simulations of thermal ALD on one face of the film, every 25 °C from 50 to 650 °C, with rate constants from plane-wave DFT: rev-vdW-DF2's structures and vibrations, and each functional's single points. Doses are 10 Pa of the precursor for 2 s and 100 Pa of each co-reactant for 10 s. optB88-vdW is close kin to rev-vdW-DF2, and RPBE has no dispersion, which can give a molecule a false barrier to landing. The model has only the film's own surface and buries free carbon only where a quantity says so, so it can miss the decomposition that ends a real window. It assumes that by-products never return, so that an uphill cycle can run, that a dose of Si or B limits itself, and that just one layer of a compound film can react in a cycle, and mixes freely. It also assumes that H and a co-reactant's own species don't crowd the precursor's, though in DFT's layers they do. Many windows rest on that, so a note gives rev-vdW-DF2's value with shared crowding where it differs. Each cycle has its own list of steps, whose choice can change a carbon-bearing precursor's growth hundreds of times, and decide whether there is any. A full layer can jam, since a step's products need their whole size in it, which can give a false lack of growth. Growth can be very sensitive to those sizes: making one residue 7% smaller cut one cycle's a hundredfold, and giving fragments that differ only in H their own sizes, in place of one, moved some onsets by over 200 K, in several functionals alike. Growth counts as the film's where it's near its composition, the precursor doesn't go on depositing with its residues, and no one foreign solid stays favoured, with over one atom a nm² of its foreign elements on the face, through all the doses (in unlimited growth, the precursor's) of the last cycle, or of most of the last ones where they swing. One usually is after some dose, so a real film may be impure. Growth doesn't count as self-limited where a longer dose of the precursor, or of a co-reactant with Al or Zn, was found to raise the deposit steeply, to several layers. All four functionals put every checked deposition from a halide, a carbonyl or RuO4 too far uphill, by about half of its enthalpy's mean size, so a lack of growth, or etching, may be false even where they agree. This model missed our pass mark against published processes (70% of each outcome right, and temperatures within 50 K, better than guessing their median and 75% in order). So did an earlier version, whose cases guided its changes. It ran at its own doses, on flat faces, and is fitted to no case, but wasn't built blind to any. Growth counted, self-limited or not, at any temperature that the paper tried, unless one foreign solid stayed favoured. The figures are rev-vdW-DF2's. Its new cases are too few for a pass. Of 6 processes that grew the metal, it grew it in 3, but all of those are just old cases with one more dose. In 6 that grew an oxide or a nitride, it grew no metal, but nothing else either. For 7 precursors, its temperatures of decomposition were a mean 219 K from the published ones (42% of the absolute temperature; +162 K with its sign), or 120 K (23%; +40 K) if their carbon can become graphite, against 85 K for guessing their median. Many of the published ones are only upper bounds, and one is disputed. On the old cases, which are no test of the changes, it grew the metal in 19 of the 24 that did (RPBE in 4, and rev-vdW-DF2 in 2 if every adsorbate crowds every other), and wrongly in 3 of the 11 that didn't. It was off by 78 K (16%; +58 K) in 18 lowest reported temperatures of growth, against 47 K for guessing, and by 267 K (50%; +255 K) in 8 of decomposition, or 126 K (24%; +37 K) with graphite, against 86 K. Temperatures outside 50 to 650 °C count as those ends, and without graphite 9 of the 15 precursors didn't decompose below 650 °C. Most of the processes that grew the metal burn the ligands of Ru, Rh or Ir, and none confirms the model's growth from a chloride, or of a silicide or an aluminide. The model also missed our pass mark on published processes for Co, Cu, Ni, Pt, W and four nitrides, with no silicide or aluminide among them. They were listed beforehand, but the model was then changed after runs on closely related cycles, and a few weren't calculated. In rev-vdW-DF2 it grew the metal in 13 of 15 that did (7 if every adsorbate crowds every other, and 4 in RPBE), though two of those were only a Cu precursor's own decomposition. The count stayed at 13 until more of nitrogen's steps were added, which made it 14, but that came after these results had been seen, so the gain is no test. It grew the metal in just 2 of 12 more that had been set aside as poorer tests. It grew a conducting nitride in 2 of 10 that did, and only from 450 °C. Of 28 that gave an oxide, another nitride or nothing, it wrongly grew the conductor in 11 (4 with that crowding), and nothing in 14. With O₂ or O₃ as the only co-reactant, all 12 processes of Co, Cu, Ni and W really gave oxides, but it gave the metal in 7. It was off by a mean 122 K (23% of the absolute temperature; +89 K with its sign) in 11 lowest reported temperatures of growth, most of all on the nitrides, against 79 K for guessing their median. In 11 temperatures of decomposition, many only bounds and none on Cu or Ni, it was off by 264 K (51%; +264 K), or 135 K (26%; +84 K) with graphite, against 66 K. Those figures count as 650 °C the 2 that didn't grow below that, and the 7 that didn't decompose (1 with graphite)."], "members": [{"member": "Ru(0001)", "note": "With shared crowding, 0 K. The precursor's own deposition leaves 0 K of rev-vdW-DF2's window if its carbon can also become graphite with no barrier. At 375 °C rev-vdW-DF2 favours solid C after Ru(cymene)(chd), by 0.66 eV an atom; and RuO2 after H2O, by 0.20 eV an atom. The model keeps such atoms on top, for another dose to remove, so a real film may be less pure, or that solid. The precursor's carbon has no sink in the model's main runs, so any that stays shuts the face, and limits the growth by assumption. A lack of deposition by the precursor alone, or a window's upper end, is therefore no sign that it's stable. In the other limit, if its carbon can also become graphite with no barrier, which may be too easy, the precursor alone first goes on depositing at 250 °C in rev-vdW-DF2. Only bare C atoms and chains become graphite, so any other fragments can jam the face, and delay that by over 100 K.", "rev-vdW-DF2": 100.0, "r²SCAN+rVV10": 75.0, "optB88-vdW": 75.0, "RPBE": 0.0}, {"member": "Ru(10-11)", "note": "With shared crowding, 0 K. The precursor's own deposition leaves 25 K of rev-vdW-DF2's window if its carbon can also become graphite with no barrier. At 350 °C rev-vdW-DF2 favours solid C after Ru(cymene)(chd), by 0.46 eV an atom; and RuO2 after H2O, by 0.14 eV an atom. The model keeps such atoms on top, for another dose to remove, so a real film may be less pure, or that solid. The precursor's carbon has no sink in the model's main runs, so any that stays shuts the face, and limits the growth by assumption. A lack of deposition by the precursor alone, or a window's upper end, is therefore no sign that it's stable. In the other limit, if its carbon can also become graphite with no barrier, which may be too easy, the precursor alone first goes on depositing at 300 °C in rev-vdW-DF2. Only bare C atoms and chains become graphite, so any other fragments can jam the face, and delay that by over 100 K.", "rev-vdW-DF2": 150.0, "r²SCAN+rVV10": 125.0, "optB88-vdW": 175.0, "RPBE": 0.0}, {"member": "Ru(10-15)", "note": "With shared crowding, 0 K. The precursor's own deposition leaves 50 K of rev-vdW-DF2's window if its carbon can also become graphite with no barrier. At 275 °C rev-vdW-DF2 favours solid RuO2 after H2O, by 0.12 eV an atom. The model keeps such atoms on top, for another dose to remove, so a real film may be less pure, or that solid. In the model all sites are alike, and each fragment and top has the best place that was found, so on this face every site can act as the step's edge, and the terraces have no paths of their own. As the precursor lands, a ligand already lets go of much of its hold on the metal, so its binding includes that, and its first barriers aren't those of the whole molecule. Whether a search finds such a form is partly chance, and can make similar precursors' binding differ by over 2 eV. The precursor's carbon has no sink in the model's main runs, so any that stays shuts the face, and limits the growth by assumption. A lack of deposition by the precursor alone, or a window's upper end, is therefore no sign that it's stable. In the other limit, if its carbon can also become graphite with no barrier, which may be too easy, the precursor alone first goes on depositing at 225 °C in rev-vdW-DF2. Only bare C atoms and chains become graphite, so any other fragments can jam the face, and delay that by over 100 K. At 200 °C in r²SCAN+rVV10; 150 °C in optB88-vdW, where no growth is given, Ru starts to deposit within 200 more cycles, though perhaps not as the pure film. A functional was run so long at one temperature at most, so growth may start late at others too.", "rev-vdW-DF2": 175.0, "r²SCAN+rVV10": 125.0, "optB88-vdW": 0.0, "RPBE": 0.0}], "agreement": {"margin": 25.0, "all methods but RPBE": {"on_each_member's_sign": {"agree": 2, "disagree": 0, "too_close_to_tell": 1}, "on_each_pair's_order": {"agree": 1, "disagree": 1, "too_close_to_tell": 1}}, "all methods": {"on_each_member's_sign": {"agree": 0, "disagree": 0, "too_close_to_tell": 3}, "on_each_pair's_order": {"agree": 0, "disagree": 1, "too_close_to_tell": 2}}, "r²SCAN+rVV10 against rev-vdW-DF2": {"on_each_member's_sign": {"agree": 3, "disagree": 0}, "on_each_pair's_order": {"agree": 2, "disagree": 0, "too_close_to_tell": 1}, "mean_difference": -33.3, "mean_absolute_difference_as_percent_of_the_mean_size": 23.5, "mean_absolute_difference_in_changes_between_members_as_percent_of_their_mean_size": 33.3}, "optB88-vdW against rev-vdW-DF2": {"on_each_member's_sign": {"agree": 2, "disagree": 0, "too_close_to_tell": 1}, "on_each_pair's_order": {"agree": 1, "disagree": 1, "too_close_to_tell": 1}, "mean_difference": -58.3, "mean_absolute_difference_as_percent_of_the_mean_size": 52.9, "mean_absolute_difference_in_changes_between_members_as_percent_of_their_mean_size": 266.7}, "RPBE against rev-vdW-DF2": {"on_each_member's_sign": {"agree": 0, "disagree": 0, "too_close_to_tell": 3}, "on_each_pair's_order": {"agree": 0, "disagree": 0, "too_close_to_tell": 3}, "mean_difference": -142.0, "mean_absolute_difference_as_percent_of_the_mean_size": 100.0, "mean_absolute_difference_in_changes_between_members_as_percent_of_their_mean_size": 100.0}}}]}